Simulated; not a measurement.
{"formula": "CsCmO3", "space_group": "Pm-3m", "property": "orbital make-up of the electronic states", "method": {"name": "r²SCAN, with Löwdin's projections of the states", "program": "our DFT code", "known_error": "In our tests on 61 crystals, our DFT code and VASP agreed within 0.05 eV on a centre and 1 point on a share nine times in ten, but another choice of orbitals often changes a share by 10 to 60% of itself, and typically moves a centre by 0.1 eV, or by 0.3 for an early metal's d and 0.7 for a metal's p."}, "notes": ["Our DFT code projects the states on free atoms' orbitals, made orthogonal by Löwdin's method, and our own script averages over energy, so counts and shares are approximate.", "A shell's centre is the mean energy of the middle 80% of its filled states, over all its element's atoms, and its marks are the means around their 10% and 90% points. Its count includes its share of the bonds, so a formally empty shell has one too.", "What a shell has below the lowest energy that is counted, as in the 2s bands of N, O and F, is left out, so its count can be short.", "Energies are from the Fermi level, and states are counted down to −12 eV, or −17 for Cs 5p. A shell may have gaps between its marks, so its centre is a mean and needn't be a level. Weight in a distant band can pull a mark far out, and the centre too.", "In reality the 5f states of Cm are much changed by spin–orbit coupling and by correlation, which are left out, so their figures are only a rough guide.", "Densities of states are of both spins, and are converged to about 5%, except beside narrow peaks and in dips. Those at the Fermi level are averaged over about 0.1 eV, so beside a steep edge they take in its tail.", "The empty d shell of Cs isn't projected on, though those of Ca, Sr and Ba are. So the other atoms' figures take in part of that weight, and can read up to about a fifth higher than they would beside one of those three.", "The rest of the states lies in shells that aren't named, such as most elements' outer s, or in no orbital, as between the atoms. Most metals' empty p shells aren't projected on, so their neighbours' counts and shares take in part of that weight.", "The d shell of Cm is wide enough to take in part of the neighbours' states, so its weight in the filled states and at the Fermi level can be too high.", "These states are calculated without spin–orbit coupling, which would split Cs 5p.", "The remaining notes are on the crystal's structure and ground state.", "Nearly all the compounds of Cm from which the hull is built are copies of like elements' compounds, so a missing competing phase is likelier than usual.", "A partly filled 5f shell has several states in r²SCAN, and a calculation can end in one that is up to 0.1 eV per atom above the lowest, with another gap and another ranking of the magnetic orders.", "The ground state's moments on curium are the spins alone, without the orbital moments that spin–orbit coupling brings. The real moments on curium, and their order, may be quite different, or they may vanish.", "r²SCAN can give a metal moments that are too large, or that the real one lacks, and can choose the wrong order."], "caution": "The crystal's structure or ground state is in some doubt; see the notes after the results.", "values": {"filled_shells": {"Cs 5p": {"electrons_per_atom": 5.9, "centre_eV": -6.06, "lower_mark_eV": -6.5, "upper_mark_eV": -3.6}, "Cm 6d": {"electrons_per_atom": 1.5, "centre_eV": -2.81, "lower_mark_eV": -6.0, "upper_mark_eV": -1.2}, "Cm 5f": {"electrons_per_atom": 6.8, "centre_eV": -2.04, "lower_mark_eV": -2.9, "upper_mark_eV": -0.7}, "O 2p": {"electrons_per_atom": 4.7, "centre_eV": -1.83, "lower_mark_eV": -3.5, "upper_mark_eV": -0.4}}, "states_at_the_fermi_level_per_eV_per_atom": 0.76, "mean_states_per_eV_per_atom_in_ranges_from_the_fermi_level": {"−1.5 to 0 eV": 1.11, "−0.3 to 0 eV": 1.26, "0 to 0.3 eV": 0.4, "0 to 1.5 eV": 0.22}, "shares_at_the_fermi_level_percent": {"O 2p": 66, "Cm 5f": 28, "Cm 6d": 1, "the rest": 5}, "states_at_the_fermi_level_per_eV_per_atom_of_its_element": {"Cm 6d": 0.025, "Cm 5f": 1.08, "O 2p": 0.84}}, "structure": {"cell": {"a": 4.388}, "sites": [["Cs", "1a", 0, 0, 0], ["Cm", "1b", 0.5, 0.5, 0.5], ["O", "3c", 0, 0.5, 0.5]], "relaxed_in": "r²SCAN", "starting_structure": "a guess, made by putting other elements into a known structure and scaling its cell"}, "ground_state": {"method": "r²SCAN", "program": "our DFT code", "energy_above_hull_meV_per_atom": 101, "magnetic_order": "ferromagnetic"}, "notes_on_the_results": {"notes": ["Within 1.5 eV of the Fermi level the density of states, per eV and atom and averaged over about 0.1 eV, is highest (1.79) at −1.35 eV. Within 1.5 eV of the Fermi level it is lowest (0.14) at +0.80 eV.", "The remaining notes are on the crystal's structure and ground state.", "Another structure of this formula, one built by analogy with a form of CsPuO₃, in space group P4/mbm, lies 5 meV per atom below the crystal.", "r²SCAN puts the filled 5f levels of curium too high and the empty ones too low, which can close a gap, and then makes its magnetic order unreliable. Such salts are usually insulators, so the real crystal may well have a gap."]}, "run_times": {"this_property": ["Our DFT code, r²SCAN single point with density of states (5 atoms, 8×8×8 k-mesh, 15×15×15 k-mesh for the density of states, spin-polarised): 40 s on 4 vCPUs (Intel Xeon)."]}}